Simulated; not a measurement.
{"material": "I-42d CaGeN₂(101) on Cmcm TlI(010)", "family": "junctions of semiconductors and insulators", "design": {"substrate": "TlI", "film": "CaGeN2", "fit": 1}, "method": "One abrupt interface between two stoichiometric slabs in vacuum, at 0 K, with the film strained to the substrate. Indices are on the axes of each space group's standard setting. Each crystal was relaxed beforehand in r²SCAN+rVV10 in VASP. The learned potential PET-MAD ranked its faces and endings, and with D3 chose the arrangement, and but for magnetic metals and some other magnets set the film's thinning and inner displacements and each slab's far face, which DFT holds as they are. r²SCAN+rVV10 in our DFT code (PAW, 480 eV, dipole correction) relaxed up to 6 Å on each side of the interface, and the same atoms of each slab alone, for up to three pairs of endings. The values are those of the pair with the highest work of separation less the cost of its two cuts, which is the potential's less what the bare slabs gain in DFT. Band edges are those of the unstrained bulk crystals in HSE06, plus any spin–orbit shift, lined up by the atoms' potentials in each slab's middle, and followed to the interface along any field there. The spin–orbit shifts of TlI are HSE06's own, on that build. They're how far the whole zone's edges move, against the mean potential, when the coupling is turned on. The spin–orbit shifts of CaGeN₂ are from r²SCAN in VASP.", "check_against_measurements": {"summary": "The valence offsets were compared with published measurements on 103 pairs, whatever face was measured, and the conduction offsets on 40, many of them derived from measured gaps. They were 0.91 and 0.93 eV off (root mean square). Half of the valence offsets were within 0.38 eV, but 19 missed by over 1 eV, and the worst by 3.9 eV. Sorted afterwards, those with a face that is said to be made neutral by a partly filled plane, or with a warning of a field, did no better than predicting no change, and those with a gap of over 6 eV were about 1.2 eV off. The work and the dipole are unchecked. About a fifth of the library was added after this comparison: most of its magnets, ordered alloys and semimetals, every crystal of over 24 atoms, and those with Pr, Nd or a noble gas.", "properties": {"valence offset": {"bar": "missed, with a mean error in a change of 0.92 eV, against a bar of 0.35 and 1.76 for predicting no change", "least_change_taken_as_resolved": "0.95 eV"}, "conduction offset": {"bar": "missed, with a mean error in a change of 0.70 eV, against a bar of 0.35 and 1.42 for predicting no change", "least_change_taken_as_resolved": "0.95 eV"}}}, "known_limit": "Our DFT code often warns that a k-mesh, which is shifted off Γ, lacks the crystal's symmetry. For 107 bulk crystals with that warning, the HSE06 gaps were within 0.1 eV of VASP's. Its effect on the slabs is untested.", "warnings": ["Nothing tests how far the two crystals would react in time, or whether this interface could be grown. Other faces, endings or oxygen contents can give very different values."], "caution": "Some of these results are doubtful; see the notes after them.", "substrate": {"formula": "TlI", "space_group": "Cmcm", "lattice_lengths_A": [4.593, 12.852, 5.215], "face": "(010)", "cells_in_the_ending": 1, "outer_planes_before_relaxing": "Tl, I at 0.4 Å", "on_the_relaxed_bare_face": "each element's outermost atom lies at a depth of 0.0 Å for Tl and 0.3 Å for I", "hse06_gap_eV": 2.14, "r2scan_rvv10_gap_without_spin_orbit_coupling_eV": 2.4, "spin_orbit_coupling_included": true, "bare_ionisation_energy_eV": 5.27, "bare_electron_affinity_eV": 3.13}, "film": {"formula": "CaGeN2", "space_group": "I-42d", "lattice_lengths_A": [5.435, 5.435, 7.067], "face": "(101)", "cells_in_the_ending": 2, "outer_planes_before_relaxing": "N, Ca₂ at 0.5 Å, Ge₂N₂ at 1.5 Å, N₂ at 2.2 Å", "on_the_relaxed_bare_face": "each element's outermost atom lies at a depth of 0.0 Å for N, 0.1 Å for Ca and 1.6 Å for Ge", "note": "The lattice lengths are the unstrained crystal's, and the bare levels the strained film's.", "hse06_gap_eV": 4.01, "r2scan_rvv10_gap_without_spin_orbit_coupling_eV": 3.28, "spin_orbit_coupling_included": true, "bare_ionisation_energy_eV": 3.84, "bare_electron_affinity_eV": -0.16}, "fit": "2 cells of CaGeN₂(101) on 2 of TlI(010), with [010] along [001], in 47.9 Å² and 104 atoms; the film is strained by +3.0% and −4.0% in the plane and +0.7% along its normal", "values": {"valence_offset_eV": -0.43, "conduction_offset_eV": 1.44, "work_of_separation_J_per_m2": 0.86, "shortest_distance_across_A": 2.42, "interface_dipole_eV": -1.85, "alignment": "straddling (type I), with the lower conduction edge in TlI and the higher valence edge in TlI"}, "standard_errors": {}, "definitions": {"valence_offset_eV": "The film's valence edge less the substrate's.", "conduction_offset_eV": "The film's conduction edge less the substrate's.", "work_of_separation_J_per_m2": "The energy to part the interface into two relaxed slabs, with the film still strained.", "shortest_distance_across_A": "The shortest distance between an atom of the substrate and one of the film.", "interface_dipole_eV": "How far joining raises the film's levels against the substrate's, from where a common vacuum level puts them."}, "search": ["the learned potential PET-MAD, with D3's dispersion, relaxed 32 placings of 2 pairs of endings, and has a work of separation of 0.82 J/m² for this one", "TlI ends, before relaxing and in one cell of its face, in Tl, I at 0.4 Å", "CaGeN₂(101) is made neutral by a partly filled outer plane, and ends, before relaxing and in 2 cells of its face, in N, Ca₂ at 0.5 Å, Ge₂N₂ at 1.5 Å, N₂ at 2.2 Å"], "other_endings": null, "bonding": "shortest distance across 2.42 Å (N–Tl, the film's atom first); contacts within 1.17 times their covalent radii and 0.7 Å of both atoms' shortest: N–Tl 4.2 per nm² at 2.42–2.46 Å, Ca–I 6.3 per nm² at 3.17–3.27 Å", "structure": {"cell_A": [[0.0, 5.215, 0.0], [-9.185, 0.0, 0.0], [0.0, 0.0, 53.76]], "symbols": "Tl I I Tl Tl I I Tl Tl I I Tl Tl I I Tl Tl I I Tl Tl I I Tl N Ca Ca N N Ge Ge N N Ge Ge N N Ca Ca N N Ca Ca N N Ge Ge N N Ge Ge N N Ca Ca N N Ca Ca N N Ge Ge N N Ge Ge N N Ca Ca N N Ca Ca N N Ge Ge N N Ge Ge N N Ca Ca N N Ca Ca N N Ge Ge N N Ge Ge N N Ca Ca N", "substrate_atoms": 24, "positions_from_the_learned_potential_A": [[-2.3, 3.9, 6.74], [-0.01, 1.3, 7.1], [-2.29, 3.92, 10.05], [-9.18, 1.31, 10.42], [-0.0, 3.91, 13.15], [-2.3, 1.3, 13.55], [-4.59, 3.91, 16.48], [-2.3, 1.3, 16.87], [-2.31, 3.91, 19.5], [-9.11, 1.31, 19.77], [-1.3, 3.94, 22.74], [-8.31, 1.29, 23.28], [-6.89, 3.9, 6.74], [-4.6, 1.3, 7.1], [-6.88, 3.92, 10.05], [-4.59, 1.31, 10.42], [-4.59, 3.91, 13.15], [-6.89, 1.3, 13.55], [-9.19, 3.91, 16.48], [-6.89, 1.3, 16.87], [-6.68, 3.9, 19.61], [-4.49, 1.31, 20.38], [-5.47, 4.06, 24.18], [-2.71, 1.25, 24.49], [-7.28, 0.73, 47.02], [-0.26, 1.19, 46.94], [-6.16, 4.08, 46.57], [-8.55, 2.78, 45.56], [-4.16, 0.08, 45.59], [-2.72, 4.33, 45.16], [-7.19, 1.49, 45.38], [-1.1, 5.06, 45.05], [-5.77, 2.45, 44.69], [-8.76, 4.12, 44.36], [-4.21, 1.54, 44.39], [-2.83, 2.78, 44.28], [-7.54, 0.23, 44.03], [-0.98, 1.52, 43.43], [-5.64, 4.24, 43.23], [-8.84, 3.27, 42.7], [-3.97, 0.67, 42.74], [-2.48, 4.13, 42.13], [-7.22, 1.63, 42.15], [-0.75, 0.26, 41.29], [-5.34, 2.87, 41.29], [-4.04, 1.57, 41.09], [-8.63, 4.18, 41.09], [-2.47, 2.46, 40.54], [-7.06, 5.07, 40.54], [-0.9, 1.58, 40.0], [-5.5, 4.18, 40.0], [-4.2, 0.27, 39.8], [-8.79, 2.87, 39.8], [-2.33, 4.19, 38.92], [-6.92, 1.58, 38.92], [-0.77, 0.66, 38.38], [-5.36, 3.27, 38.38], [-3.79, 1.58, 37.83], [-8.39, 4.19, 37.83], [-1.93, 2.87, 36.95], [-6.52, 0.26, 36.95], [-5.22, 4.18, 36.75], [-0.63, 1.57, 36.75], [-3.65, 5.07, 36.21], [-8.24, 2.46, 36.21], [-2.08, 4.18, 35.66], [-6.68, 1.58, 35.66], [-5.37, 2.87, 35.46], [-0.78, 0.27, 35.46], [-3.51, 1.58, 34.58], [-8.1, 4.19, 34.58], [-1.95, 3.27, 34.04], [-6.54, 0.66, 34.04], [-4.97, 4.19, 33.49], [-0.38, 1.58, 33.49], [-3.11, 0.26, 32.62], [-7.7, 2.87, 32.62], [-6.4, 1.57, 32.42], [-1.81, 4.18, 32.42], [-4.83, 2.46, 31.87], [-0.24, 5.07, 31.87], [-3.26, 1.58, 31.33], [-7.85, 4.18, 31.33], [-6.55, 0.27, 31.12], [-1.96, 2.87, 31.12], [-4.86, 4.14, 30.23], [-0.09, 1.61, 30.19], [-3.42, 0.7, 29.68], [-7.6, 3.23, 29.75], [-6.14, 1.5, 29.16], [-1.65, 4.25, 29.14], [-4.56, 2.46, 27.61], [-8.9, 0.14, 28.29], [-7.62, 4.06, 28.09], [-3.05, 1.43, 27.98], [-6.03, 4.97, 27.66], [-1.47, 2.35, 27.87], [-4.52, 4.16, 27.09], [-0.04, 1.46, 27.04], [-7.89, 2.75, 26.85], [-2.97, 5.06, 26.98], [-6.18, 1.51, 25.91], [-0.85, 3.96, 25.88], [-0.39, 0.93, 25.34]], "relaxed_positions_A": [[-2.3, 3.9, 6.74], [-0.01, 1.3, 7.1], [-2.29, 3.92, 10.05], [-9.18, 1.31, 10.42], [0.0, 3.91, 13.15], [-2.3, 1.3, 13.55], [-4.59, 3.91, 16.48], [-2.3, 1.3, 16.87], [-2.31, 3.91, 19.52], [-9.11, 1.31, 19.74], [-1.31, 3.95, 22.73], [-8.31, 1.28, 23.29], [-6.89, 3.9, 6.74], [-4.6, 1.3, 7.1], [-6.88, 3.92, 10.05], [-4.59, 1.31, 10.42], [-4.59, 3.91, 13.15], [-6.89, 1.3, 13.55], [-9.19, 3.91, 16.48], [-6.89, 1.3, 16.87], [-6.7, 3.91, 19.6], [-4.53, 1.31, 20.32], [-5.45, 4.08, 24.16], [-2.69, 1.24, 24.5], [-7.29, 0.72, 47.01], [-0.26, 1.19, 46.93], [-6.17, 4.08, 46.56], [-8.55, 2.78, 45.55], [-4.17, 0.07, 45.58], [-2.73, 4.32, 45.15], [-7.2, 1.49, 45.37], [-1.1, 5.06, 45.04], [-5.77, 2.45, 44.68], [-8.77, 4.11, 44.36], [-4.22, 1.54, 44.38], [-2.84, 2.78, 44.27], [-7.54, 0.23, 44.02], [-0.99, 1.52, 43.43], [-5.65, 4.24, 43.23], [-8.85, 3.27, 42.69], [-3.98, 0.67, 42.73], [-2.49, 4.12, 42.12], [-7.23, 1.62, 42.14], [-0.75, 0.26, 41.28], [-5.35, 2.87, 41.28], [-4.05, 1.57, 41.08], [-8.64, 4.18, 41.08], [-2.48, 2.46, 40.53], [-7.07, 5.06, 40.53], [-0.91, 1.57, 39.99], [-5.5, 4.18, 39.99], [-4.2, 0.26, 39.79], [-8.8, 2.87, 39.79], [-2.34, 4.19, 38.91], [-6.93, 1.58, 38.91], [-0.77, 0.66, 38.37], [-5.37, 3.27, 38.37], [-3.8, 1.58, 37.82], [-8.39, 4.19, 37.82], [-1.93, 2.87, 36.95], [-6.53, 0.26, 36.95], [-5.23, 4.18, 36.74], [-0.63, 1.57, 36.74], [-3.66, 5.06, 36.2], [-8.25, 2.46, 36.2], [-2.09, 4.18, 35.65], [-6.68, 1.57, 35.65], [-5.38, 2.87, 35.45], [-0.79, 0.26, 35.45], [-3.52, 1.58, 34.57], [-8.11, 4.19, 34.57], [-1.95, 3.27, 34.03], [-6.54, 0.66, 34.03], [-4.98, 4.19, 33.48], [-0.39, 1.58, 33.48], [-3.11, 0.26, 32.61], [-7.7, 2.87, 32.61], [-6.41, 1.57, 32.41], [-1.81, 4.18, 32.41], [-4.84, 2.46, 31.86], [-0.24, 5.06, 31.86], [-3.27, 1.57, 31.32], [-7.86, 4.18, 31.32], [-6.56, 0.26, 31.11], [-1.97, 2.87, 31.11], [-4.87, 4.14, 30.22], [-0.1, 1.61, 30.18], [-3.41, 0.7, 29.67], [-7.6, 3.22, 29.74], [-6.14, 1.5, 29.15], [-1.66, 4.24, 29.14], [-4.56, 2.47, 27.62], [-8.91, 0.12, 28.27], [-7.61, 4.05, 28.08], [-3.05, 1.44, 27.98], [-6.03, 4.98, 27.66], [-1.47, 2.35, 27.86], [-4.52, 4.17, 27.07], [-0.04, 1.46, 27.03], [-7.88, 2.74, 26.84], [-2.97, 5.07, 26.96], [-6.16, 1.52, 25.91], [-0.85, 3.96, 25.9], [-0.39, 0.93, 25.33]], "largest_force_eV_per_A": 0.044}, "notes_on_the_results": {"warnings": ["Alone, the slab of CaGeN₂ has states deep in its gap, as a face that isn't fully reconstructed does. Its bare levels, the dipole and the work may therefore be far from a real surface's, and so may the line-up where the crystals hardly bond.", "The joined cell has rearranged, moving an atom of Tl in TlI by 2.3 Å, and another search could end elsewhere.", "Alone, the slab of CaGeN₂ has rearranged, moving an atom of Ca by 1.3 Å. Its bare levels are that slab's, and the work is measured against it.", "The comparison with measurements had no search of the whole zone, and took every spin–orbit shift from r²SCAN, so it doesn't test how the edges of TlI are found here."], "why_null": "Values of other_endings that aren't known to be sound are left out."}, "run_times": ["structure search with the learned potential PET-MAD and D3 (104 atoms): 220 s on 16 vCPUs (AMD EPYC).", "r²SCAN+rVV10 potentials and edges of a bulk crystal in our DFT code, 2 runs (4 to 8 atoms): 5 to 6 s each on 16 vCPUs (AMD EPYC).", "HSE06 band edges of a bulk crystal in our DFT code, 2 runs (4 to 8 atoms): 9 to 13 s each on 16 vCPUs (AMD EPYC, Intel Xeon).", "r²SCAN+rVV10 relaxation of a slab in our DFT code, 5 runs (24 to 104 atoms): 21 to 723 s each on 16 vCPUs (AMD EPYC, Intel Xeon).", "r²SCAN+rVV10 single point of a slab in our DFT code, 5 runs (24 to 104 atoms): 16 to 216 s each on 16 vCPUs (AMD EPYC, Intel Xeon).", "HSE06 band edges of TlI, at listed points and over the zone, in our DFT code (4 atoms): 14 s on 16 vCPUs (Intel Xeon).", "HSE06 band edges of TlI over the zone, without and with spin–orbit coupling, each started from r²SCAN, in our DFT code (4 atoms): 87 s on 16 vCPUs (Intel Xeon).", "HSE06 band edges of CaGeN₂, at listed points and over the zone, in our DFT code (8 atoms): 17 s on 16 vCPUs (AMD EPYC)."]}